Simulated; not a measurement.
{"material": "Fm-3m RbCl(100) on Ia-3 In₂O₃(100)", "family": "junctions of semiconductors and insulators", "design": {"substrate": "In2O3", "film": "RbCl", "fit": 1}, "method": "One abrupt interface between two stoichiometric slabs in vacuum, at 0 K, with the film strained to the substrate. Indices are on the axes of each space group's standard setting. Each crystal was relaxed beforehand in r²SCAN+rVV10 in VASP. The learned potential PET-MAD ranked its faces and endings, and with D3 chose the arrangement, and but for magnetic metals and some other magnets set the film's thinning and inner displacements and each slab's far face, which DFT holds as they are. r²SCAN+rVV10 in our DFT code (PAW, 480 eV, dipole correction) relaxed up to 6 Å on each side of the interface, and the same atoms of each slab alone, for up to three pairs of endings. The values are those of the pair with the highest work of separation less the cost of its two cuts, which is the potential's less what the bare slabs gain in DFT. That pair's bare substrate is then looked up in a table, made once beforehand, of the slabs that this library's calculations relaxed for the same cut of that face. The lowest in the same cell and on the same k-mesh is taken, unless one on another mesh, or in a smaller cell that tiles this one, is clearly lower. Any with more paired anions is passed over. The table's slab is run as it stands, in this cell and on this k-mesh, and here it's 0.41 J/m² lower than the search's own. So the work of separation, the substrate's bare levels and the dipole are that slab's. The bare film is the search's own, and may not be its lowest. The field that carries the joined cell's band edges to the interface is still fitted with the search's own slab. Band edges are those of the unstrained bulk crystals in HSE06, plus any spin–orbit shift, lined up by the atoms' potentials in each slab's middle, and followed to the interface along any field there. The spin–orbit shifts of In₂O₃ and RbCl are from r²SCAN in VASP.", "check_against_measurements": {"summary": "The valence offsets were compared with published measurements on 103 pairs, whatever face was measured, and the conduction offsets on 40, many of them derived from measured gaps. They were 0.91 and 0.93 eV off (root mean square). Half of the valence offsets were within 0.38 eV, but 19 missed by over 1 eV, and the worst by 3.9 eV. Sorted afterwards, those with a face that is said to be made neutral by a partly filled plane, or with a warning of a field, did no better than predicting no change, and those with a gap of over 6 eV were about 1.2 eV off. The work and the dipole are unchecked. About a fifth of the library was added after this comparison: most of its magnets, ordered alloys and semimetals, every crystal of over 24 atoms, and those with Pr, Nd or a noble gas.", "properties": {"valence offset": {"bar": "missed, with a mean error in a change of 0.92 eV, against a bar of 0.35 and 1.76 for predicting no change", "least_change_taken_as_resolved": "0.95 eV"}, "conduction offset": {"bar": "missed, with a mean error in a change of 0.70 eV, against a bar of 0.35 and 1.42 for predicting no change", "least_change_taken_as_resolved": "0.95 eV"}}}, "known_limit": "Our DFT code often warns that a k-mesh, which is shifted off Γ, lacks the crystal's symmetry. For 107 bulk crystals with that warning, the HSE06 gaps were within 0.1 eV of VASP's. Its effect on the slabs is untested.", "warnings": ["Only those faces of In₂O₃ that have small cells were tried, so it may have one of lower energy.", "Nothing tests how far the two crystals would react in time, or whether this interface could be grown. Other faces, endings or oxygen contents can give very different values."], "caution": "Some of these results are doubtful; see the notes after them.", "substrate": {"formula": "In2O3", "space_group": "Ia-3", "lattice_lengths_A": [10.15, 10.15, 10.15], "face": "(100)", "cells_in_the_ending": 1, "outer_planes_before_relaxing": "O, In₂ at 1.2 Å, In₂ at 1.5 Å, O₇ at 2.4 Å (the cut goes through a plane of O₈, and leaves it partly filled, with O)", "on_the_relaxed_bare_face": "each element's outermost atom lies at a depth of 0.0 Å for O and 1.2 Å for In", "hse06_gap_eV": 2.6, "r2scan_rvv10_gap_without_spin_orbit_coupling_eV": 1.61, "spin_orbit_coupling_included": true, "bare_ionisation_energy_eV": 8.24, "bare_electron_affinity_eV": 5.64}, "film": {"formula": "RbCl", "space_group": "Fm-3m", "lattice_lengths_A": [6.553, 6.553, 6.553], "face": "(100)", "cells_in_the_ending": 1, "outer_planes_before_relaxing": "RbCl, RbCl at 3.3 Å", "on_the_relaxed_bare_face": "each element's outermost atom lies at a depth of 0.0 Å for Cl and 0.0 Å for Rb", "note": "The lattice lengths are the unstrained crystal's, and the bare levels the strained film's.", "hse06_gap_eV": 6.29, "r2scan_rvv10_gap_without_spin_orbit_coupling_eV": 5.52, "spin_orbit_coupling_included": true, "bare_ionisation_energy_eV": 6.92, "bare_electron_affinity_eV": 0.63}, "fit": "5 cells of RbCl(100) on 1 of In₂O₃(100), with [031] along [001], in 103.0 Å² and 220 atoms; the film is strained by −2.0% and −2.0% in the plane and +0.6% along its normal", "values": {"valence_offset_eV": -0.48, "conduction_offset_eV": 3.2, "work_of_separation_J_per_m2": 0.6, "shortest_distance_across_A": 2.51, "interface_dipole_eV": -1.81, "alignment": "straddling (type I), with the lower conduction edge in In₂O₃ and the higher valence edge in In₂O₃"}, "standard_errors": {}, "definitions": {"valence_offset_eV": "The film's valence edge less the substrate's.", "conduction_offset_eV": "The film's conduction edge less the substrate's.", "work_of_separation_J_per_m2": "The energy to part the interface into two relaxed slabs, with the film still strained.", "shortest_distance_across_A": "The shortest distance between an atom of the substrate and one of the film.", "interface_dipole_eV": "How far joining raises the film's levels against the substrate's, from where a common vacuum level puts them."}, "search": ["the learned potential PET-MAD, with D3's dispersion, relaxed 32 placings of 2 pairs of endings, and has a work of separation of 1.04 J/m² for this one, against its own bare slabs", "In₂O₃ ends, before relaxing and in one cell of its face, in O, In₂ at 1.2 Å, In₂ at 1.5 Å, O₇ at 2.4 Å (the cut goes through a plane of O₈, and leaves it partly filled, with O)", "RbCl ends, before relaxing and in one cell of its face, in RbCl, RbCl at 3.3 Å"], "other_endings": ["with In₂O₃ ending in O₂, In₂ at 1.2 Å, In₂ at 1.5 Å, O₆ at 2.3 Å (the cut goes through a plane of O₈, and leaves it partly filled, with O₂), the search's own cells rank 0.17 J/m² behind in the same DFT, and that pair was taken no further"], "bonding": "shortest distance across 2.51 Å (Cl–In, the film's atom first); contacts within 1.17 times their covalent radii and 0.7 Å of both atoms' shortest: Cl–In 4.9 per nm² at 2.51–2.82 Å, Rb–O 11.6 per nm² at 2.62–3.25 Å", "structure": {"cell_A": [[10.15, 0.0, 0.0], [0.0, 10.15, 0.0], [0.0, 0.0, 53.76]], "symbols": "O In In In In O O O O O O O O O O O In In In In In In In In O O O O O O O O O O O O In In In In In In In In O O O O O O O O O O O O In In In In In In In In O O O O O O O O O O O O In In In In In In In In O O O O O O O O O O O O In In In In In In In In O O O O O O O O O O O O In In In In In In In In O O O O O O O O O O O O In In In In In In In In O O O O O O O O O O O In In In In O Rb Cl Rb Cl Rb Cl Rb Cl Rb Cl Rb Cl Rb Cl Rb Cl Rb Cl Rb Cl Rb Cl Rb Cl Rb Cl Rb Cl Rb Cl Rb Cl Rb Cl Rb Cl Rb Cl Rb Cl Rb Cl Rb Cl Rb Cl Rb Cl Rb Cl Rb Cl Rb Cl Rb Cl Rb Cl Rb Cl", "substrate_atoms": 160, "positions_from_the_learned_potential_A": [[9.06, 6.18, 6.95], [4.91, 7.55, 8.47], [9.81, 7.58, 8.16], [2.46, 0.05, 8.69], [8.01, 5.12, 8.36], [1.59, 8.31, 8.6], [9.25, 3.57, 9.16], [6.76, 7.0, 8.71], [3.76, 1.6, 9.05], [3.71, 6.11, 9.25], [8.89, 9.05, 9.24], [6.85, 0.97, 9.25], [6.5, 4.15, 9.44], [1.1, 1.17, 9.7], [9.12, 6.37, 9.83], [4.01, 9.01, 9.55], [7.69, 7.78, 10.55], [7.72, 2.53, 10.27], [2.57, 2.4, 10.62], [2.56, 7.49, 10.5], [5.23, 0.53, 10.39], [10.04, 4.73, 10.7], [10.08, 9.92, 10.67], [5.19, 5.23, 10.59], [9.01, 1.28, 11.56], [3.97, 3.8, 11.49], [6.16, 8.99, 11.47], [1.17, 6.22, 11.51], [3.58, 1.02, 11.87], [1.59, 8.98, 11.75], [6.66, 6.25, 11.81], [8.54, 3.94, 11.93], [3.91, 6.59, 11.95], [6.3, 1.67, 11.93], [8.94, 8.68, 12.09], [1.24, 3.5, 11.86], [2.58, 5.07, 12.74], [7.54, 0.09, 12.73], [9.78, 2.54, 13.09], [0.34, 7.61, 13.07], [5.43, 7.64, 13.04], [4.77, 2.49, 13.09], [7.59, 5.09, 13.4], [2.55, 10.12, 13.39], [6.28, 3.51, 14.17], [3.87, 8.58, 14.17], [1.2, 1.57, 14.17], [8.95, 6.64, 14.17], [6.64, 9.04, 14.26], [8.58, 1.11, 14.26], [3.51, 3.96, 14.26], [1.57, 6.19, 14.26], [1.11, 8.95, 14.62], [6.19, 6.28, 14.62], [3.96, 1.2, 14.62], [9.04, 3.87, 14.62], [2.54, 2.54, 15.59], [2.54, 7.61, 15.59], [7.61, 7.61, 15.59], [7.61, 2.54, 15.59], [0.0, 5.42, 15.59], [5.08, 9.81, 15.59], [5.08, 4.73, 15.59], [0.0, 0.34, 15.59], [3.96, 6.28, 16.56], [9.04, 8.95, 16.56], [1.11, 3.87, 16.56], [6.19, 1.2, 16.56], [8.58, 6.19, 16.93], [6.64, 3.96, 16.93], [1.57, 1.11, 16.93], [3.51, 9.04, 16.93], [8.95, 1.57, 17.02], [1.2, 6.64, 17.02], [3.87, 3.51, 17.02], [6.28, 8.58, 17.02], [7.61, 0.0, 17.79], [2.54, 5.08, 17.79], [4.73, 7.61, 18.13], [5.42, 2.54, 18.13], [0.34, 2.54, 18.13], [9.81, 7.61, 18.13], [2.54, 0.0, 18.47], [7.61, 5.08, 18.47], [1.2, 8.58, 19.24], [8.95, 3.51, 19.24], [6.28, 6.64, 19.24], [3.87, 1.57, 19.24], [1.57, 3.96, 19.33], [3.51, 6.19, 19.33], [8.58, 9.04, 19.33], [6.64, 1.11, 19.33], [6.19, 3.87, 19.7], [1.11, 1.2, 19.7], [9.04, 6.28, 19.7], [3.96, 8.95, 19.7], [7.61, 7.61, 20.67], [7.61, 2.54, 20.67], [2.54, 2.54, 20.67], [2.54, 7.61, 20.67], [5.08, 0.34, 20.67], [0.0, 4.73, 20.67], [0.0, 9.81, 20.67], [5.08, 5.42, 20.67], [9.04, 1.2, 21.64], [3.96, 3.87, 21.64], [6.19, 8.95, 21.64], [1.11, 6.28, 21.64], [3.51, 1.11, 22.01], [1.57, 9.04, 22.01], [6.64, 6.19, 22.01], [8.58, 3.96, 22.01], [3.87, 6.64, 22.1], [6.28, 1.57, 22.1], [8.95, 8.58, 22.1], [1.2, 3.51, 22.1], [2.57, 5.05, 22.85], [7.6, 0.04, 22.85], [9.8, 2.55, 23.21], [0.36, 7.6, 23.17], [5.39, 7.65, 23.18], [4.72, 2.5, 23.23], [7.57, 5.07, 23.54], [2.59, 10.08, 23.53], [6.24, 3.54, 24.29], [3.85, 8.51, 24.32], [1.21, 1.5, 24.21], [8.94, 6.65, 24.41], [6.56, 9.15, 24.36], [8.55, 1.18, 24.49], [3.5, 3.9, 24.46], [1.62, 6.19, 24.34], [1.12, 8.86, 24.72], [6.19, 6.35, 24.77], [3.97, 1.14, 24.8], [8.96, 3.91, 24.78], [2.53, 2.38, 25.78], [2.52, 7.56, 25.85], [7.62, 7.81, 25.58], [7.53, 2.61, 25.8], [0.11, 5.37, 25.56], [4.92, 9.68, 25.91], [5.01, 4.85, 25.69], [0.03, 0.25, 25.56], [3.71, 6.01, 26.82], [9.02, 9.05, 26.64], [1.06, 3.75, 26.45], [6.1, 1.18, 26.81], [6.47, 4.04, 27.0], [1.3, 1.03, 27.01], [3.38, 8.98, 27.08], [8.54, 1.86, 27.72], [0.89, 6.57, 27.1], [3.47, 3.2, 27.6], [6.37, 8.51, 27.1], [7.6, 10.09, 27.75], [2.18, 5.01, 27.88], [5.37, 2.7, 28.13], [0.35, 2.45, 28.13], [0.83, 4.07, 29.21], [2.3, 6.54, 46.81], [3.31, 3.49, 46.81], [3.32, 3.49, 43.54], [2.3, 6.53, 43.55], [2.29, 6.54, 40.24], [3.31, 3.49, 40.24], [3.31, 3.49, 36.94], [2.29, 6.54, 36.94], [2.28, 6.57, 33.54], [3.31, 3.48, 33.84], [2.95, 3.33, 30.76], [2.35, 6.45, 30.31], [4.33, 0.45, 46.81], [5.34, 7.55, 46.81], [5.35, 7.55, 43.54], [4.33, 0.44, 43.55], [4.32, 0.45, 40.24], [5.34, 7.55, 40.24], [5.34, 7.55, 36.94], [4.32, 0.45, 36.94], [4.31, 0.41, 33.48], [5.36, 7.6, 33.66], [4.93, 7.57, 29.06], [5.12, 0.98, 29.95], [8.39, 8.57, 46.81], [9.4, 5.52, 46.81], [9.41, 5.52, 43.54], [8.39, 8.56, 43.55], [8.38, 8.57, 40.24], [9.4, 5.52, 40.24], [9.4, 5.52, 36.94], [8.38, 8.57, 36.94], [8.42, 8.59, 33.45], [9.34, 5.43, 33.19], [9.17, 6.0, 29.58], [8.04, 9.09, 30.03], [0.27, 2.48, 46.81], [1.28, 9.58, 46.81], [1.29, 9.58, 43.54], [0.27, 2.47, 43.55], [0.26, 2.48, 40.24], [1.28, 9.58, 40.24], [1.28, 9.58, 36.94], [0.26, 2.48, 36.94], [0.31, 2.41, 33.71], [1.29, 9.55, 33.82], [1.19, 8.95, 28.65], [0.73, 1.18, 30.57], [6.36, 4.51, 46.81], [7.37, 1.46, 46.81], [7.38, 1.46, 43.54], [6.36, 4.5, 43.55], [6.35, 4.51, 40.24], [7.37, 1.46, 40.24], [7.37, 1.46, 36.94], [6.35, 4.51, 36.94], [6.29, 4.59, 33.6], [7.35, 1.52, 33.75], [8.01, 2.17, 30.75], [5.94, 4.44, 30.13]], "relaxed_positions_A": [[9.06, 6.18, 6.95], [4.91, 7.55, 8.47], [9.81, 7.58, 8.16], [2.46, 0.05, 8.69], [8.01, 5.12, 8.36], [1.59, 8.31, 8.6], [9.25, 3.57, 9.16], [6.76, 7.0, 8.71], [3.76, 1.6, 9.05], [3.71, 6.11, 9.25], [8.89, 9.05, 9.24], [6.85, 0.97, 9.25], [6.5, 4.15, 9.44], [1.1, 1.17, 9.7], [9.12, 6.37, 9.83], [4.01, 9.01, 9.55], [7.69, 7.78, 10.55], [7.72, 2.53, 10.27], [2.57, 2.4, 10.62], [2.56, 7.49, 10.5], [5.23, 0.53, 10.39], [10.04, 4.73, 10.7], [10.08, 9.92, 10.67], [5.19, 5.23, 10.59], [9.01, 1.28, 11.56], [3.97, 3.8, 11.49], [6.16, 8.99, 11.47], [1.17, 6.22, 11.51], [3.58, 1.02, 11.87], [1.59, 8.98, 11.75], [6.66, 6.25, 11.81], [8.54, 3.94, 11.93], [3.91, 6.59, 11.95], [6.3, 1.67, 11.93], [8.94, 8.68, 12.09], [1.24, 3.5, 11.86], [2.58, 5.07, 12.74], [7.54, 0.09, 12.73], [9.78, 2.54, 13.09], [0.34, 7.61, 13.07], [5.43, 7.64, 13.04], [4.77, 2.49, 13.09], [7.59, 5.09, 13.4], [2.55, 10.12, 13.39], [6.28, 3.51, 14.17], [3.87, 8.58, 14.17], [1.2, 1.57, 14.17], [8.95, 6.64, 14.17], [6.64, 9.04, 14.26], [8.58, 1.11, 14.26], [3.51, 3.96, 14.26], [1.57, 6.19, 14.26], [1.11, 8.95, 14.62], [6.19, 6.28, 14.62], [3.96, 1.2, 14.62], [9.04, 3.87, 14.62], [2.54, 2.54, 15.59], [2.54, 7.61, 15.59], [7.61, 7.61, 15.59], [7.61, 2.54, 15.59], [0.0, 5.42, 15.59], [5.08, 9.81, 15.59], [5.08, 4.73, 15.59], [0.0, 0.34, 15.59], [3.96, 6.28, 16.56], [9.04, 8.95, 16.56], [1.11, 3.87, 16.56], [6.19, 1.2, 16.56], [8.58, 6.19, 16.93], [6.64, 3.96, 16.93], [1.57, 1.11, 16.93], [3.51, 9.04, 16.93], [8.95, 1.57, 17.02], [1.2, 6.64, 17.02], [3.87, 3.51, 17.02], [6.28, 8.58, 17.02], [7.61, 0.0, 17.79], [2.54, 5.08, 17.79], [4.73, 7.61, 18.13], [5.42, 2.54, 18.13], [0.34, 2.54, 18.13], [9.81, 7.61, 18.13], [2.54, 0.0, 18.47], [7.61, 5.08, 18.47], [1.2, 8.58, 19.24], [8.95, 3.51, 19.24], [6.28, 6.64, 19.24], [3.87, 1.57, 19.24], [1.57, 3.96, 19.33], [3.51, 6.19, 19.33], [8.58, 9.04, 19.33], [6.64, 1.11, 19.33], [6.19, 3.87, 19.7], [1.11, 1.2, 19.7], [9.04, 6.28, 19.7], [3.96, 8.95, 19.7], [7.61, 7.61, 20.67], [7.61, 2.54, 20.67], [2.54, 2.54, 20.67], [2.54, 7.61, 20.67], [5.08, 0.34, 20.67], [0.0, 4.73, 20.67], [0.0, 9.81, 20.67], [5.08, 5.42, 20.67], [9.04, 1.2, 21.64], [3.96, 3.87, 21.64], [6.19, 8.95, 21.64], [1.11, 6.28, 21.64], [3.51, 1.11, 22.01], [1.57, 9.04, 22.01], [6.64, 6.19, 22.01], [8.58, 3.96, 22.01], [3.87, 6.64, 22.1], [6.28, 1.57, 22.1], [8.95, 8.58, 22.1], [1.2, 3.51, 22.1], [2.57, 5.05, 22.86], [7.6, 0.04, 22.86], [9.81, 2.55, 23.21], [0.36, 7.61, 23.18], [5.39, 7.65, 23.19], [4.72, 2.51, 23.23], [7.57, 5.07, 23.54], [2.59, 10.09, 23.54], [6.24, 3.53, 24.29], [3.85, 8.51, 24.32], [1.21, 1.51, 24.21], [8.94, 6.66, 24.4], [6.57, 9.15, 24.36], [8.55, 1.19, 24.48], [3.5, 3.9, 24.46], [1.62, 6.2, 24.33], [1.12, 8.88, 24.72], [6.19, 6.34, 24.77], [3.98, 1.15, 24.8], [8.97, 3.91, 24.78], [2.53, 2.39, 25.78], [2.52, 7.57, 25.85], [7.62, 7.81, 25.6], [7.54, 2.6, 25.8], [0.11, 5.38, 25.56], [4.92, 9.69, 25.91], [5.0, 4.85, 25.7], [0.03, 0.27, 25.57], [3.71, 6.02, 26.81], [9.01, 9.06, 26.63], [1.07, 3.76, 26.46], [6.11, 1.19, 26.81], [6.48, 4.04, 26.99], [1.32, 1.05, 27.01], [3.38, 8.99, 27.08], [8.56, 1.86, 27.68], [0.89, 6.58, 27.09], [3.51, 3.23, 27.56], [6.37, 8.52, 27.1], [7.6, 10.09, 27.76], [2.19, 5.03, 27.88], [5.39, 2.71, 28.14], [0.36, 2.46, 28.14], [0.85, 4.09, 29.21], [2.28, 6.5, 46.81], [3.3, 3.46, 46.81], [3.31, 3.45, 43.53], [2.29, 6.5, 43.54], [2.28, 6.5, 40.24], [3.3, 3.46, 40.24], [3.3, 3.46, 36.94], [2.28, 6.5, 36.94], [2.27, 6.53, 33.55], [3.3, 3.45, 33.83], [2.96, 3.32, 30.76], [2.37, 6.45, 30.31], [4.31, 0.41, 46.81], [5.33, 7.52, 46.81], [5.34, 7.51, 43.53], [4.32, 0.41, 43.54], [4.31, 0.41, 40.24], [5.33, 7.52, 40.24], [5.33, 7.52, 36.94], [4.31, 0.41, 36.94], [4.29, 0.37, 33.53], [5.35, 7.56, 33.65], [4.95, 7.59, 29.09], [5.13, 0.98, 29.93], [8.37, 8.53, 46.81], [9.39, 5.49, 46.81], [9.4, 5.48, 43.53], [8.38, 8.53, 43.54], [8.37, 8.53, 40.24], [9.39, 5.49, 40.24], [9.39, 5.49, 36.94], [8.37, 8.53, 36.94], [8.4, 8.55, 33.47], [9.33, 5.38, 33.07], [9.19, 6.02, 29.63], [8.05, 9.13, 30.04], [0.25, 2.44, 46.81], [1.27, 9.55, 46.81], [1.28, 9.54, 43.53], [0.26, 2.44, 43.54], [0.25, 2.44, 40.24], [1.27, 9.55, 40.24], [1.27, 9.55, 36.94], [0.25, 2.44, 36.94], [0.3, 2.37, 33.72], [1.27, 9.51, 33.8], [1.2, 8.96, 28.67], [0.72, 1.2, 30.56], [6.34, 4.47, 46.81], [7.36, 1.43, 46.81], [7.37, 1.42, 43.53], [6.35, 4.47, 43.54], [6.34, 4.47, 40.24], [7.36, 1.43, 40.24], [7.36, 1.43, 36.94], [6.34, 4.47, 36.94], [6.28, 4.56, 33.63], [7.34, 1.47, 33.74], [8.01, 2.21, 30.79], [5.93, 4.45, 30.12]], "largest_force_eV_per_A": 0.043}, "notes_on_the_results": {"warnings": ["Alone, the slab of In₂O₃ has states deep in its gap, as a face that isn't fully reconstructed does. Its bare levels, the dipole and the work may therefore be far from a real surface's, and so may the line-up where the crystals hardly bond.", "The joined cell has rearranged, moving an atom of Rb in RbCl by 1.8 Å, and another search could end elsewhere.", "Alone, the slab of In₂O₃ has rearranged, moving an atom of O by 2.9 Å. Its bare levels are that slab's, and the work is measured against it.", "The method joins the film to the table's slab again only where under 0.5 J/m² of work is left, so this joined cell is the search's own, and may not be the lowest. A lower one would have a higher work, and could have another line-up and dipole.", "The comparison with measurements had each search's own bare slabs and joined cell, so it doesn't test a work that is found this way."]}, "run_times": ["structure search with the learned potential PET-MAD and D3 (220 atoms): 724 s on 16 vCPUs (AMD EPYC).", "r²SCAN+rVV10 potentials and edges of a bulk crystal in our DFT code, 2 runs (2 to 40 atoms): 4 to 42 s each on 16 vCPUs (AMD EPYC, Intel Xeon).", "HSE06 band edges of a bulk crystal in our DFT code (40 atoms): 15 s on 60 vCPUs (AMD EPYC).", "HSE06 band edges of a bulk crystal in our DFT code (2 atoms): 5 s on 16 vCPUs (AMD EPYC).", "r²SCAN+rVV10 relaxation of a slab in our DFT code, 5 runs (60 to 220 atoms): 55 to 879 s each on 16 vCPUs (Intel Xeon).", "r²SCAN+rVV10 single point of a slab in our DFT code, 5 runs (60 to 220 atoms): 34 to 381 s each on 16 vCPUs (AMD EPYC, Intel Xeon).", "r²SCAN+rVV10 single point of the table's slab in our DFT code (160 atoms): 185 s on 16 vCPUs (Intel Xeon).", "HSE06 band edges of In₂O₃, at listed points and over the zone, in our DFT code (40 atoms): 23 s on 16 vCPUs (Intel Xeon).", "HSE06 band edges of RbCl, at listed points and over the zone, in our DFT code (2 atoms): 8 s on 16 vCPUs (AMD EPYC)."]}